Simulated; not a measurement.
{"formula": "Zr3Rh2Ga4", "space_group": "P-6", "property": "plasma frequency and Fermi velocity", "method": {"name": "r²SCAN", "program": "The DFT code and BoltzTraP2 26.3.1", "known_error": "In our tests on 28 metals, its plasma frequencies missed the measured ones by 13% in the median and were mostly too high, most of all in the magnets Fe and FeSn, at 1.7 and 2.6 times the measured."}, "notes": ["BoltzTraP2 interpolated the bands from 162 irreducible k-points. The sums over the Fermi surface are at 300 K, without spin–orbit coupling. The plasma frequency is Drude's, unscreened. All electrons are taken to have one mean free path λ, which isn't calculated. Correlations that make electrons heavier are left out."], "values": {"plasma_frequency_eV": 2.78, "rms_fermi_velocity_1e5_m_per_s": 3.57, "resistivity_times_mean_free_path_1e-16_ohm_m2": 24.3, "lowest_plasma_frequency_eV": 1.96, "highest_plasma_frequency_eV": 3.94, "resistivity_times_mean_free_path_along_best_axis_1e-16_ohm_m2": 13.6, "resistivity_times_mean_free_path_along_worst_axis_1e-16_ohm_m2": 40.2}, "structure": {"cell": {"a": 6.818, "c": 3.844}, "sites": [["Zr", "3j", 0.008, 0.4114, 0], ["Rh", "1a", 0, 0, 0], ["Rh", "1d", "1/3", "2/3", 0.5], ["Ga", "1f", "2/3", "1/3", 0.5], ["Ga", "3k", 0.0054, 0.7515, 0.5]], "relaxed_in": "r²SCAN", "starting_structure": "a guess, made by putting other elements into another crystal's structure, and relaxing or resizing it with learned potentials"}, "ground_state": {"method": "r²SCAN", "program": "dft", "energy_above_hull_meV_per_atom": 0, "magnetic_order": "none"}, "notes_on_the_results": {"notes": ["The plasma frequency is 1.96 eV in the ab plane and 3.94 along c, with a root mean square of 2.78. On their own k-mesh, these sums have 0.40 states per eV and atom at the Fermi level.", "The resistivity times λ is 40.2 × 10⁻¹⁶ Ω m² in the ab plane and 13.6 along c, with a harmonic mean of 24.3."]}, "run_times": {"this_property": ["r²SCAN single point with band energies (9 atoms, 360 k-points, bands at 63 k-points): 22 s on 4 vCPUs (AMD EPYC).", "r²SCAN single point with band energies, 2 runs (9 atoms, 360 k-points): 11 s (bands at 162 k-points) and 25 s (bands at 320 k-points) on 16 vCPUs (AMD EPYC).", "BoltzTraP2, band interpolation and Boltzmann transport, 2 runs (9 atoms): 3 s (6 bands, 162 irreducible k-points) and 4 s (5 bands, 63 irreducible k-points) on 4 vCPUs (AMD EPYC).", "Together these used 12 vCPU-minutes."]}}